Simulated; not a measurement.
{"property": "local vibrational modes of a defect", "host": "α-Al₂O₃", "formula": "Al2O3", "defect": "C on a site of Al", "symbol": "C_Al", "charge": "-1", "space_group_of_the_host": "R-3c", "series": ["Local modes of an atom on a site of Al in α-Al₂O₃", "Local modes of C_Al in α-Al₂O₃, by charge", "Local modes of C_Al(-1) across hosts"], "method": "Every value is calculated by DFT, and not measured, in the plane-wave PAW program VASP 6.6.1, and is in the meta-GGA r²SCAN unless it's under another method's name. The cell has 80 sites, on the lattice of r²SCAN in our DFT code, with one mean-value k-point, a cutoff of 500 eV and the PAW files Al, C_GW_new and O_GW_new. Its charge has a uniform background, and its forces no correction for that. Each run began with a rough one in PBEsol, from neutral atoms, whose mismatch in charge can set off a BRMIX warning there. The form and spin that it starts from were the lowest at this charge in HSE06, in a search of many sites, shapes and spins in our DFT code, on an earlier build, in which this charge is stable for some Fermi levels. That leaves out states whose carrier spreads into the host's bands. Such a search misses a lower form in about 4% of cases. r²SCAN relaxed that start, and moved the light atom (C#1) by ±0.02 Å along three axes. The other force constants began as the perfect supercell's in r²SCAN, with guessed springs for new bonds. Those that a local mode needs were then calculated, by further moves along it, until at least 95% of it lay along calculated moves. That analysis is by our own code. To compare methods, the screened hybrid HSE06 and the GGAs PBEsol and RPBE were each set to relax the defect in that cell, and to move it there along the highest of those modes, up to three (only the highest of a degenerate set), allowing for a small change in their shape. All keep that one lattice. Each method's own would change its values. There is no dispersion term, spin–orbit coupling, temperature or zero-point expansion of the lattice.", "lab_check": "For modes of heavier atoms, r²SCAN passed a check against 45 measured lines in semiconductors, with none in an oxide. It found no mode for one. Its harmonic values of the rest were 2.0% off on average and 9% at worst, and its changes between defects in one host were 8% off, with the right sign in 269 of the 270 that were over 3%. HSE06 was about 2% off, and PBEsol and RPBE 3 to 4% too low. Over both H and heavier atoms, 45 isotope shifts were 4.6% off. Most of the measured lines were read in abstracts, reviews and tables, and no mode in a gap of the host's bands was among them.", "known_error": "In 95 defects in oxides, nitrides and other crystals with wide gaps, a cell of about twice this size changed local modes by 0.5% on average and 2.6% at most, but for one that relaxed otherwise. A 2×2×2 k-mesh changed those of about 120 defects by 0.2% on average and 3% at most. Harder PAW files at 950 eV changed 115 defects' modes by 0.5% on average and 7% at most. Moving every atom changed three defects' by at most 0.2%. A mode near a band's edge can count as local in one cell and not in another, and one can be missed if it's weakly localised, above all in a gap, or if it lies mostly on a displaced neighbour. Under 1,000 cm⁻¹ HSE06's values, which come from its forces, are now and then rough. ", "definitions": "A local mode here lies outside the perfect crystal's phonon bands (over 1% above their top, or in a gap and 2.5% clear of them), and has at least 30% of its kinetic energy on the light atoms and their neighbours. The defect's other atoms may have modes of their own, which are given apart, and only where they were calculated and lie over 2% above the bands. The point group is that of the atoms within about 3 Å of the defect, to 0.05 Å. Modes that it makes degenerate are given as one, at their mean, since the cell's shape and its k-points can split them, and can lower the point group too. Wavenumbers are harmonic unless they're called anharmonic, and are for each element's commonest isotope. Whether a mode shows in infrared absorption or Raman scattering isn't calculated. A light atom's force constants and own wavenumbers are with every other atom held, along its three principal axes, and aren't lines of a spectrum. Its quartiles are those of the wavenumbers among which its kinetic energy along that axis is shared once all atoms move. Inside the host's bands these are rough, since they rest mostly on the perfect crystal's force constants, and are no sharp lines. A small v is a vacancy.", "notes": ["The partly guessed force constants suggest a further mode above the host's bands, on the defect's other atoms. It wasn't calculated, and may be false."], "structure_in_r²SCAN": {"shape": "One C lies between the sites, with 3 O at 1.50 Å and 1 Al at 2.11 Å. A 6-fold site of Al is empty, 1.43 Å from the C.", "point_group": "C3", "atoms_Å": {"C#1": "0.000 0.000 0.000", "O#2": "0.775 -1.191 -0.483", "O#3": "-1.422 -0.075 -0.484", "O#4": "0.644 1.271 -0.483", "Al#5": "0.000 0.001 2.107"}, "largest_force_left_eV/Å": 0.007}, "electrons_in_r²SCAN": {"net_spin_μB": 0, "least_gap_within_one_spin_at_the_k_point_eV": 5.19, "energies_of_other_net_spins_above_it_unrelaxed_eV": {"2 μB": 5.3}}, "top_of_the_host's_phonon_bands_in_r²SCAN": "877 cm⁻¹, from the force constants of a perfect cell of 190 sites. Those lack the long-range field of the longest longitudinal optical waves, which may lie higher, or in a gap. Without that field a gap among the optical bands can also close, and a mode in it then isn't listed.", "local_modes": [{"r²SCAN_wavenumber_cm⁻¹": 976, "degeneracy": 1, "lies": "11% above the host's phonon bands", "shares_of_its_kinetic_energy": {"C#1": 0.74, "O#2": 0.07, "O#3": 0.07, "O#4": 0.07}, "moves_for_a_longest_of_1": {"C#1": "0.00 -0.01 -1.00", "O#2": "-0.08 0.07 0.24", "O#3": "0.10 0.04 0.24", "O#4": "-0.02 -0.10 0.24", "Al#5": "0.00 0.00 0.10"}, "changes_of_bonds_with_those_moves": {"C#1–O#2": -0.51, "C#1–O#3": -0.49, "C#1–O#4": -0.49, "C#1–Al#5": 1.1}, "direction_of_C#1's_move": "1° from the c axis", "isotopes_in_r²SCAN": [{"change": "¹³C in place of ¹²C at C#1", "wavenumber_cm⁻¹": 948, "shift_cm⁻¹": -28.1}], "by_method_cm⁻¹": {"r²SCAN": 976, "HSE06": 1008, "PBEsol": 942, "RPBE": 948}, "methods'_range_as_%_of_their_mean": 6.8}], "light_atoms_in_r²SCAN": [{"atom": "C#1", "neighbours_Å": {"O#2": 1.501, "O#3": 1.504, "O#4": 1.505, "Al#5": 2.107}, "principal_axes": [{"axis": "0.00 0.01 1.00", "force_constant_eV/Å²": 33.8, "own_wavenumber_cm⁻¹": 875, "quartiles_cm⁻¹": [850, 980, 980]}, {"axis": "-0.64 0.77 -0.01", "force_constant_eV/Å²": 22.9, "own_wavenumber_cm⁻¹": 720, "quartiles_cm⁻¹": [530, 790, 860]}, {"axis": "0.77 0.64 0.00", "force_constant_eV/Å²": 22.7, "own_wavenumber_cm⁻¹": 717, "quartiles_cm⁻¹": [530, 790, 860]}]}], "bonds_by_method_Å": {"mean from C#1 to O#2, O#3 and O#4": {"r²SCAN": 1.504, "HSE06": 1.482, "PBEsol": 1.494, "RPBE": 1.505}}, "host_crystal": {"primitive_cell_Å": ["-4.7596 0.0000 0.0000", "2.3798 -4.1219 0.0000", "-2.3798 1.3740 4.3321"], "supercell_matrices": {"80 sites": [[-2, -2, 0], [-2, 0, 0], [0, 0, -2]]}}, "run_times": ["r²SCAN relaxation, force constants and local modes, in VASP, in the small cell (80 atoms): 1,645 s on 16 vCPUs (Intel Xeon).", "HSE06 relaxation and displacements, in VASP, in the small cell (80 atoms): 1,526 s on 16 vCPUs (AMD EPYC).", "PBEsol relaxation and displacements, in VASP, in the small cell (80 atoms): 114 s on 16 vCPUs (Intel Xeon).", "RPBE relaxation and displacements, in VASP, in the small cell (80 atoms): 126 s on 16 vCPUs (Intel Xeon).", "r²SCAN single point at another spin, in VASP, in the small cell (80 atoms): 128 s on 16 vCPUs (AMD EPYC)."]}